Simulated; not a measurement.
{"subject": "Diffusion of C along the Σ5 (310)[001] symmetric tilt boundary of Mo (bcc)", "series": ["Solutes and the host's own atoms diffusing along the Σ5 (310)[001] symmetric tilt boundary of Mo (bcc), in which the moving element changes", "Diffusion of C along grain boundaries of Mo (bcc), in which the boundary changes", "Diffusion of C along the Σ5 (310)[001] symmetric tilt boundary of metals, in which the host changes"], "method": "Plane-wave PAW r²SCAN, at a cutoff of 450 eV, with no spin–orbit coupling, zero-point energy, tunnelling or entropy. The periodic cell has 130 sites and one defect, 9.3 Å from its images. Its size is fixed, as are the atoms at its second boundary, 13.2 Å away. The perfect crystal's cell has 128 sites, and meshes that are about as dense. A learned potential proposed the defect's forms and the hops between them, some of several atoms at once, within about 4.5 Å of the boundary. An optimiser of ours then relaxed on r²SCAN's forces the forms that might be lowest, and the forms and saddles of the lowest routes, aiming at 0.03 eV/Å, on 5 k-points and with a Gaussian smearing of 0.25 eV. Those runs had no spin. Hops in which atoms pass from site to site in a ring round the cell were left out. Each relaxed hop was traced from end to end, in steps that move no atom by more than about 1 Å, so a short one may have no points but its ends and its top. No frequencies were calculated. Each energy is a single point on 26 k-points, with a search for lower electronic states, extrapolated from a smearing of 0.15 eV. There the program solves a few k-points and interpolates to the rest, and the search's trials take a coarser mesh. The other methods are such single points on r²SCAN's deciding structures, on 26 k-points, scaled to their own volume of Mo: PBEsol (390 eV, lengths × 0.9932) and RPBE (390 eV, lengths × 1.008). Lengths, charges and moments are r²SCAN's. A route is a chain of hops that carries C on without end, at least partly along the named direction, and its migration barrier is its highest point over that defect's lowest form. Each activation energy counts from the lowest state in its own cell, so where the boundary binds the mover it can have a higher one than the crystal and still carry more. An activation energy adds the cost of forming that defect from the lowest state of C in the same cell, with the host's atoms taken from or given to the perfect crystal. C was made to travel only as an interstitial.", "known_errors": "In random cases without a gap, a second search, twice as hard and on another potential, changed the easiest direction's value by 0.03 eV on average (2% of the mean value), and by over 0.1 eV in 4 of 32, and the other direction's by 0.02 eV on average (1% of the mean value), and by over 0.1 eV in 3 of 32. In tests, mostly of metals' grain boundaries, a new search in a cell of about twice the area changed the easiest direction's value by 0.15 eV on average (8% of the mean value), and by over 0.1 eV in 7 of 12, and the other direction's by 0.13 eV on average (6% of the mean value), and by over 0.1 eV in 3 of 11. One ordered boundary or interface at 0 K isn't a real one, which is more disordered and has many routes.", "lab_check": "This sort missed its lab check, of activation energies in metals. Differences between guests in one metal were off by 0.41 eV, or 148% of their measured size. Differences between metals' self-diffusion were off by 0.50 eV, or 54% of their measured size. Most guests' measurements are of the triple product, which includes segregation, and were compared with the route's top over the guest in the perfect crystal. The median of three of our higher-energy boundaries stood for a polycrystal. Each was taken in its easiest direction, though a real polycrystal needs the harder ones too.", "clean_boundary": {"method": "r²SCAN", "crystal": "bcc", "sigma": 5, "disorientation_deg": 36.87, "energy_J_m2": 1.835, "excess_volume_A": 0.24, "work_of_separation_J_m2": 4.91, "roomiest_hole_radius_A": 2.19, "roomiest_hole_radius_in_the_bulk_A": 1.76, "repeat_in_coincidence_cells": 1, "found_by": "A search of 1,734 trials on interatomic potentials, ranked by the learned PET-MAD, varied the grains' slide, the boundary's number of atoms and its repeat, at the crystal's composition. r²SCAN relaxed the lowest candidates, and this is the lowest of those that ended soundly, or the simplest that ties with it."}, "in_the_perfect_crystal": [{"defect": "C on a site", "searched": {"PET-MAD": {"starts": 5, "forms": 1}, "r²SCAN": {"forms": 1}}, "forms": [{"form": "A", "C": {"neighbours_A": {"Mo": [2.12, 2.12, 2.12, 2.12, 2.12]}, "next_atom_beyond_those_A": 3.42, "Voronoi_volume_A3": 13.0, "from_the_nearest_Mo_site_A": 1.31, "Bader_charge_e": -1.35}, "over_the_lowest_form_eV": {"r²SCAN": 0.0}}], "lowest_form_over_the_lowest_state_of_C_here_eV": {"r²SCAN": 1.39, "PBEsol": 1.29, "RPBE": 1.24}}, {"defect": "C as an interstitial", "searched": {"PET-MAD": {"starts": 18, "forms": 1, "paths": 9}, "r²SCAN": {"forms": 1, "paths": 1}}, "forms": [{"form": "A", "C": {"neighbours_A": {"Mo": [1.94, 1.94, 2.18, 2.18, 2.18, 2.18]}, "next_atom_beyond_those_A": 3.54, "Voronoi_volume_A3": 9.2, "Bader_charge_e": -1.55}, "over_the_lowest_form_eV": {"r²SCAN": 0.0}}], "lowest_form_over_the_lowest_state_of_C_here_eV": {"r²SCAN": 0.0, "PBEsol": 0.0, "RPBE": 0.0}, "main_hops": [{"hop": 1, "between_forms": ["A", "A"], "atoms_that_move_A": [["C", 1.58]], "C_at_the_top": {"neighbours_A": {"Mo": [1.98, 1.99, 1.99, 1.99]}, "next_atom_beyond_those_A": 2.82, "Voronoi_volume_A3": 10.2, "Bader_charge_e": -1.39}, "top_over_its_two_ends_eV": {"r²SCAN": [1.32, 1.32]}, "top_over_the_lowest_form_eV": {"r²SCAN": 1.32}}], "lowest_route_in_any_direction": {"hops_in_a_repeat": 2, "repeat_A": 3.15, "highest_hop": 1, "migration_barrier_eV": {"r²SCAN": 1.32, "PBEsol": 1.33, "RPBE": 1.24}}}], "at_the_boundary": [{"defect": "C on a site", "searched": {"PET-MAD": {"starts": 21, "forms": 5}, "r²SCAN": {"forms": 1}}, "forms": [{"form": "A", "C": {"height_A": 2.18, "neighbours_A": {"Mo": [2.04, 2.12, 2.16, 2.19, 2.19, 2.2]}, "next_atom_beyond_those_A": 3.31, "Voronoi_volume_A3": 10.2, "from_the_nearest_Mo_site_A": 1.09, "Bader_charge_e": -1.54}, "host_atoms_well_off_their_sites": 1, "over_the_lowest_form_eV": {"r²SCAN": 0.0}}], "lowest_form_over_the_lowest_state_of_C_here_eV": {"r²SCAN": 2.4, "PBEsol": 2.38, "RPBE": 2.14}}, {"defect": "C as an interstitial", "searched": {"PET-MAD": {"starts": 84, "forms": 14, "paths": 101}, "r²SCAN": {"forms": 4, "paths": 4}}, "forms": [{"form": "A", "C": {"height_A": 0.0, "neighbours_A": {"Mo": [2.2, 2.2, 2.21, 2.21, 2.29, 2.3, 2.56, 2.58]}, "next_atom_beyond_those_A": 3.47, "Voronoi_volume_A3": 10.3, "Bader_charge_e": -1.51}, "over_the_lowest_form_eV": {"r²SCAN": 0.0}}, {"form": "B", "C": {"height_A": 0.89, "neighbours_A": {"Mo": [2.04, 2.07, 2.23, 2.27, 2.31, 2.32, 2.52]}, "next_atom_beyond_those_A": 3.01, "Voronoi_volume_A3": 10.2, "Bader_charge_e": -1.48}, "over_the_lowest_form_eV": {"r²SCAN": 1.01}}, {"form": "C", "C": {"height_A": 0.0, "neighbours_A": {"Mo": [1.99, 1.99, 2.25, 2.26, 2.32, 2.32]}, "next_atom_beyond_those_A": 3.5, "Voronoi_volume_A3": 11.0, "Bader_charge_e": -1.43}, "over_the_lowest_form_eV": {"r²SCAN": 1.11}}, {"form": "D", "C": {"height_A": 1.01, "neighbours_A": {"Mo": [1.99, 2.0, 2.22, 2.26, 2.27, 2.31]}, "next_atom_beyond_those_A": 3.38, "Voronoi_volume_A3": 11.0, "Bader_charge_e": -1.44}, "over_the_lowest_form_eV": {"r²SCAN": 1.49}}], "lowest_form_over_the_lowest_state_of_C_here_eV": {"r²SCAN": 0.0, "PBEsol": 0.0, "RPBE": 0.0}, "main_hops": [{"hop": 1, "between_forms": ["C", "B"], "atoms_that_move_A": [["C", 1.32]], "C_at_the_top": {"height_A": 0.46, "neighbours_A": {"Mo": [2.02, 2.07, 2.15, 2.16, 2.19]}, "next_atom_beyond_those_A": 2.89, "Voronoi_volume_A3": 11.1, "Bader_charge_e": -1.41}, "top_over_its_two_ends_eV": {"r²SCAN": [0.29, 0.39]}, "top_over_the_lowest_form_eV": {"r²SCAN": 1.41}}, {"hop": 2, "between_forms": ["A", "C"], "atoms_that_move_A": [["C", 1.75]], "C_at_the_top": {"height_A": 0.0, "neighbours_A": {"Mo": [1.98, 1.98, 2.19, 2.19]}, "next_atom_beyond_those_A": 2.79, "Voronoi_volume_A3": 11.6, "Bader_charge_e": -1.33}, "top_over_its_two_ends_eV": {"r²SCAN": [1.44, 0.33]}, "top_over_the_lowest_form_eV": {"r²SCAN": 1.44}}, {"hop": 3, "between_forms": ["B", "D"], "atoms_that_move_A": [["C", 1.22]], "C_at_the_top": {"height_A": 0.95, "neighbours_A": {"Mo": [2.02, 2.08, 2.17, 2.18, 2.2]}, "next_atom_beyond_those_A": 2.78, "Voronoi_volume_A3": 11.2, "Bader_charge_e": -1.4}, "top_over_its_two_ends_eV": {"r²SCAN": [0.64, 0.17]}, "top_over_the_lowest_form_eV": {"r²SCAN": 1.65}}, {"hop": 4, "between_forms": ["A", "D"], "atoms_that_move_A": [["C", 1.78]], "C_at_the_top": {"height_A": 0.6, "neighbours_A": {"Mo": [2.02, 2.05, 2.19, 2.22, 2.26]}, "next_atom_beyond_those_A": 2.77, "Voronoi_volume_A3": 11.2, "Bader_charge_e": -1.37}, "top_over_its_two_ends_eV": {"r²SCAN": [1.7, 0.21]}, "top_over_the_lowest_form_eV": {"r²SCAN": 1.7}}], "lowest_route_along_[001]": {"hops_in_a_repeat": 4, "repeat_A": {"[001]": 1.58, "[1-30]": 4.98}, "highest_hop": 4, "migration_barrier_eV": {"r²SCAN": 1.7, "PBEsol": 1.68, "RPBE": 1.52}}, "lowest_route_along_[1-30]": {"hops_in_a_repeat": 4, "repeat_A": {"[001]": 1.58, "[1-30]": 4.98}, "highest_hop": 4, "migration_barrier_eV": {"r²SCAN": 1.7, "PBEsol": 1.68, "RPBE": 1.52}}}], "result": {"in the perfect crystal": {"carried_in_r²SCAN_by": "C as an interstitial", "activation_energy_eV": {"r²SCAN": 1.32, "PBEsol": 1.33, "RPBE": 1.24}}, "along [001]": {"carried_in_r²SCAN_by": "C as an interstitial", "activation_energy_eV": {"r²SCAN": 1.7, "PBEsol": 1.68, "RPBE": 1.52}}, "along [1-30]": {"carried_in_r²SCAN_by": "C as an interstitial", "activation_energy_eV": {"r²SCAN": 1.7, "PBEsol": 1.68, "RPBE": 1.52}}, "segregation_energy_eV_negative_if_bound": {"r²SCAN": -2.31, "PBEsol": -2.35, "RPBE": -2.08}, "easiest_top_over_the_lowest_state_in_the_perfect_crystal_eV": {"r²SCAN": -0.61, "PBEsol": -0.67, "RPBE": -0.56}, "easiest_direction_less_the_perfect_crystal_eV": {"r²SCAN": 0.38, "PBEsol": 0.34, "RPBE": 0.28}, "agreement": "The methods agree on the sign. In r²SCAN, PBEsol and RPBE the activation energy is higher along the boundary. They span 0.10 eV, or 26% of the largest.", "with_the_segregation_energy_counted": {"about": "That difference plus the segregation energy is the change in the activation energy of the flux of C, while it's dilute and in equilibrium with the perfect crystal. A strongly bound one soon fills its sites, and then gains less.", "easiest_direction_less_the_perfect_crystal_eV": {"r²SCAN": -1.93, "PBEsol": -2.01, "RPBE": -1.8}, "agreement": "The methods agree on the sign. In r²SCAN, PBEsol and RPBE that flux has a lower activation energy along the boundary. They span 0.21 eV, or 10% of the largest."}, "log10_rates": {"about": "The common logarithm of (kT/h) exp(−E/kT), per second, with that activation energy as E. The prefactor is assumed, and entropies and correlation are left out, so it may be off by a few powers of ten.", "at_100_C": {"easiest direction": {"r²SCAN": -10.1, "PBEsol": -9.8, "RPBE": -7.6, "spread": 2.5}, "perfect crystal": {"r²SCAN": -4.9, "PBEsol": -5.1, "RPBE": -3.9, "spread": 1.2}}, "at_400_C": {"easiest direction": {"r²SCAN": 0.4, "PBEsol": 0.6, "RPBE": 1.8, "spread": 1.4}, "perfect crystal": {"r²SCAN": 3.3, "PBEsol": 3.2, "RPBE": 3.9, "spread": 0.7}}}}, "structures": {"of": "C as an interstitial, at the boundary, relaxed in r²SCAN", "cell_A": [[7.8769, 4.9818, 0.0], [-7.8769, 4.9818, 0.0], [0.0, 0.0, 26.3914]], "boundary_at_z_A": 13.2, "symbols": "Mo Mo Mo Mo Mo Mo Mo Mo Mo Mo Mo Mo Mo Mo Mo Mo Mo Mo Mo Mo Mo Mo Mo Mo Mo Mo Mo Mo Mo Mo Mo Mo Mo Mo Mo Mo Mo Mo Mo Mo Mo Mo Mo Mo Mo Mo Mo Mo Mo Mo Mo Mo Mo Mo Mo Mo Mo Mo Mo Mo Mo Mo Mo Mo Mo Mo Mo Mo Mo Mo Mo Mo Mo Mo Mo Mo Mo Mo Mo Mo Mo Mo Mo Mo Mo Mo Mo Mo Mo Mo Mo Mo Mo Mo Mo Mo Mo Mo Mo Mo Mo Mo Mo Mo Mo Mo Mo Mo Mo Mo Mo Mo Mo Mo Mo Mo Mo Mo Mo Mo Mo Mo Mo Mo Mo Mo Mo Mo Mo Mo C", "lowest_form_A": [[-3.15, 9.43, 0.0], [-3.57, 6.48, 1.19], [-2.73, 6.48, 25.2], [0.0, 9.43, 0.0], [-0.42, 6.48, 1.19], [0.42, 6.48, 25.2], [1.58, 4.44, 0.0], [1.15, 1.5, 1.19], [2.0, 1.5, 25.2], [3.15, 9.43, 0.0], [2.73, 6.48, 1.19], [3.57, 6.48, 25.2], [6.3, 9.43, 0.0], [5.88, 6.48, 1.19], [6.72, 6.48, 25.2], [-1.88, 8.48, 2.11], [-1.9, 5.47, 3.11], [-3.46, 7.48, 4.11], [-1.88, 9.46, 5.09], [-1.88, 6.47, 6.08], [-3.45, 8.47, 7.09], [-3.44, 5.48, 8.09], [-1.86, 7.46, 9.07], [-0.29, 9.48, 10.06], [-3.42, 6.46, 11.09], [-1.86, 8.43, 12.0], [-1.58, 5.58, 13.22], [-1.22, 8.48, 14.43], [-2.89, 6.45, 15.35], [-2.87, 9.49, 16.34], [-1.3, 7.47, 17.33], [-2.86, 5.48, 18.31], [-2.86, 8.47, 19.3], [-1.27, 6.47, 20.31], [-1.26, 9.46, 21.3], [-2.84, 7.48, 22.28], [-4.4, 5.47, 23.28], [-1.26, 8.48, 24.29], [1.26, 8.48, 2.11], [1.25, 5.47, 3.1], [-0.31, 7.48, 4.11], [1.27, 9.46, 5.09], [1.27, 6.47, 6.08], [-0.3, 8.47, 7.09], [-0.29, 5.48, 8.08], [1.3, 7.47, 9.06], [2.87, 9.48, 10.06], [-0.26, 6.44, 11.02], [1.23, 8.48, 11.97], [1.58, 5.59, 13.17], [1.87, 8.44, 14.39], [0.26, 6.44, 15.37], [0.29, 9.48, 16.33], [1.86, 7.46, 17.32], [0.29, 5.48, 18.31], [0.3, 8.47, 19.3], [1.88, 6.47, 20.31], [1.88, 9.46, 21.3], [0.31, 7.48, 22.28], [-1.25, 5.47, 23.29], [1.88, 8.48, 24.28], [2.84, 3.5, 2.11], [2.82, 0.49, 3.11], [1.26, 2.5, 4.11], [2.84, 4.48, 5.09], [2.85, 1.49, 6.08], [1.28, 3.49, 7.09], [1.28, 0.5, 8.08], [2.87, 2.48, 9.07], [4.44, 4.48, 10.08], [1.3, 1.48, 11.07], [2.8, 3.46, 11.99], [3.15, 0.51, 13.19], [3.53, 3.47, 14.4], [1.86, 1.48, 15.3], [1.88, 4.48, 16.31], [3.43, 2.48, 17.33], [1.87, 0.5, 18.3], [1.87, 3.49, 19.3], [3.45, 1.49, 20.31], [3.46, 4.48, 21.3], [1.89, 2.5, 22.28], [0.32, 0.49, 23.28], [3.46, 3.5, 24.28], [4.42, 8.48, 2.11], [4.4, 5.47, 3.11], [2.84, 7.48, 4.11], [4.42, 9.46, 5.1], [4.42, 6.47, 6.08], [2.85, 8.47, 7.09], [2.86, 5.48, 8.08], [4.44, 7.46, 9.06], [6.0, 9.46, 10.08], [2.89, 6.45, 11.04], [4.34, 8.45, 11.99], [4.74, 5.49, 13.2], [5.08, 8.45, 14.41], [3.42, 6.46, 15.3], [3.44, 9.47, 16.31], [5.01, 7.47, 17.32], [3.45, 5.48, 18.3], [3.45, 8.47, 19.3], [5.03, 6.47, 20.31], [5.04, 9.46, 21.3], [3.46, 7.48, 22.28], [1.9, 5.47, 23.29], [5.04, 8.48, 24.28], [7.57, 8.48, 2.11], [7.55, 5.47, 3.11], [5.99, 7.48, 4.11], [7.57, 9.46, 5.09], [7.57, 6.47, 6.09], [6.0, 8.47, 7.09], [6.01, 5.48, 8.09], [7.59, 7.47, 9.07], [9.16, 9.47, 10.08], [6.02, 6.46, 11.09], [7.5, 8.46, 11.99], [7.88, 5.61, 13.2], [8.25, 8.46, 14.4], [6.58, 6.47, 15.32], [6.59, 9.47, 16.31], [8.17, 7.47, 17.32], [6.6, 5.49, 18.31], [6.6, 8.47, 19.3], [8.18, 6.47, 20.3], [8.19, 9.46, 21.3], [6.61, 7.48, 22.28], [5.05, 5.47, 23.28], [8.19, 8.48, 24.29], [-0.0, 7.12, 13.19]], "top_of_the_easiest_route_A": [[-3.15, 9.43, 0.0], [-3.57, 6.48, 1.19], [-2.73, 6.48, 25.2], [0.0, 9.43, 0.0], [-0.42, 6.48, 1.19], [0.42, 6.48, 25.2], [1.58, 4.44, 0.0], [1.15, 1.5, 1.19], [2.0, 1.5, 25.2], [3.15, 9.43, 0.0], [2.73, 6.48, 1.19], [3.57, 6.48, 25.2], [6.3, 9.43, 0.0], [5.88, 6.48, 1.19], [6.72, 6.48, 25.2], [-1.88, 8.48, 2.11], [-1.9, 5.47, 3.11], [-3.46, 7.47, 4.11], [-1.88, 9.46, 5.1], [-1.88, 6.47, 6.09], [-3.45, 8.46, 7.09], [-3.44, 5.48, 8.06], [-1.86, 7.47, 9.1], [-0.3, 9.45, 10.1], [-3.45, 6.41, 11.03], [-2.27, 8.41, 12.1], [-1.55, 5.52, 13.22], [-1.3, 8.47, 14.52], [-2.89, 6.46, 15.32], [-2.88, 9.5, 16.35], [-1.29, 7.46, 17.35], [-2.86, 5.49, 18.31], [-2.86, 8.48, 19.31], [-1.28, 6.47, 20.31], [-1.27, 9.47, 21.3], [-2.84, 7.48, 22.29], [-4.4, 5.47, 23.28], [-1.27, 8.48, 24.29], [1.26, 8.48, 2.11], [1.25, 5.47, 3.1], [-0.31, 7.48, 4.11], [1.27, 9.46, 5.09], [1.27, 6.46, 6.09], [-0.3, 8.46, 7.1], [-0.29, 5.48, 8.1], [1.3, 7.46, 9.06], [2.93, 9.49, 9.96], [-0.25, 6.54, 11.13], [1.59, 8.5, 11.86], [1.58, 5.54, 13.18], [1.87, 8.43, 14.41], [0.26, 6.46, 15.34], [0.29, 9.49, 16.33], [1.86, 7.47, 17.34], [0.29, 5.48, 18.31], [0.3, 8.48, 19.31], [1.88, 6.48, 20.31], [1.88, 9.47, 21.3], [0.31, 7.48, 22.29], [-1.25, 5.47, 23.29], [1.88, 8.48, 24.28], [2.84, 3.5, 2.11], [2.82, 0.48, 3.1], [1.26, 2.49, 4.11], [2.84, 4.47, 5.09], [2.84, 1.48, 6.08], [1.27, 3.48, 7.09], [1.27, 0.49, 8.08], [2.85, 2.48, 9.05], [4.4, 4.47, 10.05], [1.3, 1.46, 11.07], [2.7, 3.46, 12.02], [3.2, 0.54, 13.2], [3.5, 3.51, 14.43], [1.85, 1.48, 15.29], [1.86, 4.5, 16.32], [3.44, 2.49, 17.33], [1.87, 0.51, 18.3], [1.87, 3.5, 19.3], [3.45, 1.5, 20.31], [3.46, 4.49, 21.3], [1.89, 2.5, 22.28], [0.32, 0.49, 23.29], [3.46, 3.5, 24.29], [4.42, 8.48, 2.11], [4.4, 5.46, 3.1], [2.84, 7.47, 4.11], [4.42, 9.46, 5.09], [4.42, 6.46, 6.08], [2.85, 8.46, 7.07], [2.85, 5.47, 8.07], [4.46, 7.44, 9.05], [6.04, 9.46, 10.07], [2.91, 6.42, 11.04], [4.44, 8.45, 11.97], [4.68, 5.58, 13.25], [5.12, 8.48, 14.4], [3.41, 6.49, 15.33], [3.43, 9.48, 16.31], [5.02, 7.48, 17.33], [3.44, 5.49, 18.31], [3.45, 8.48, 19.3], [5.03, 6.48, 20.31], [5.03, 9.47, 21.3], [3.46, 7.48, 22.28], [1.9, 5.47, 23.29], [5.03, 8.48, 24.29], [7.57, 8.48, 2.11], [7.55, 5.46, 3.1], [5.99, 7.47, 4.11], [7.57, 9.46, 5.1], [7.57, 6.46, 6.09], [6.01, 8.46, 7.09], [6.02, 5.46, 8.09], [7.59, 7.44, 9.08], [9.14, 9.46, 10.07], [6.03, 6.42, 11.1], [7.49, 8.47, 11.99], [7.88, 5.4, 13.15], [8.26, 8.46, 14.4], [6.59, 6.48, 15.3], [6.59, 9.48, 16.32], [8.17, 7.47, 17.32], [6.6, 5.49, 18.31], [6.6, 8.48, 19.3], [8.18, 6.48, 20.31], [8.18, 9.47, 21.3], [6.61, 7.48, 22.28], [5.05, 5.47, 23.29], [8.18, 8.48, 24.29], [-0.28, 8.26, 12.6]]}, "run_times": ["search for forms and paths on the learned potential PET-MAD, 10 runs (128 to 131 atoms): 3 to 359 s each on 8 vCPUs (AMD EPYC).", "search for forms and paths on the learned potential PET-MAD (131 atoms): 1,392 s on 16 vCPUs (AMD EPYC).", "r²SCAN relaxations of forms, paths and saddles in the DFT code, 12 runs (128 to 131 atoms): 424 to 1,513 s each on 8 vCPUs (AMD EPYC, Intel Xeon).", "r²SCAN single point, with a search for lower electronic states, in the DFT code, 12 runs (128 to 131 atoms): 32 to 74 s each on one H100.", "PBEsol stresses of the perfect crystal, for its lattice, in the DFT code (1 atoms): 5 s on 16 vCPUs (AMD EPYC).", "PBEsol single point, with a search for lower electronic states, in the DFT code, 7 runs (128 to 131 atoms): 23 to 30 s each on one H100.", "RPBE stresses of the perfect crystal, for its lattice, in the DFT code (1 atoms): 4 s on 16 vCPUs (AMD EPYC).", "RPBE single point, with a search for lower electronic states, in the DFT code, 8 runs (128 to 131 atoms): 18 to 28 s each on one H100.", "r²SCAN single point, with a search for lower electronic states, in the DFT code, 2 runs (128 to 130 atoms): 265 to 606 s each on 16 vCPUs (AMD EPYC).", "PBEsol single point, with a search for lower electronic states, in the DFT code, 2 runs (128 to 130 atoms): 24 to 27 s each on one H200.", "RPBE single point, with a search for lower electronic states, in the DFT code (128 atoms): 18 s on one H200."]}